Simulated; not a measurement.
{"property": "how strain changes a point defect's energies", "host": "rock-salt MgO", "formula": "MgO", "defect": "Cd on a site of Mg", "symbol": "Cd_Mg", "method": "Plane-wave PAW DFT, in a supercell of 160 sites with one k-point away from Γ, Gaussian smearing of 0.01 eV and no symmetry, at 0 K and without vibrations, dispersion or spin–orbit coupling. Each charge starts from its own lowest site, structure and spin, which a search of many sites, rebonded shapes and random moves had found in r²SCAN and HSE06, without strain. HSE06 relaxed the atoms to 0.005 eV/Å without strain, and to 0.01 at each strain of the series. DD-r²SCAN and r²SCAN each moved the atoms again, without strain. Each method has its own lattice and elastic constants, and its cutoff's middle is 510 eV in HSE06, 570 eV in DD-r²SCAN and 570 eV in r²SCAN. DD-r²SCAN is a dielectric-dependent global hybrid on r²SCAN, whose 33.3% of exact exchange is the inverse of r²SCAN's optical permittivity. G₀W₀ gives only the slope of the host's gap, on r²SCAN's orbitals and lattice and among 6×6×6 k-points. Each relaxed cell was searched for lower electronic states, with an open shell's net spin held. A strained one starts from the unstrained structure and magnetic order, so another form may come lower under strain. Dipoles come from the stress less the perfect supercell's, averaged over the defect's own symmetry. Charged formation energies have Kumagai and Oba's correction, with r²SCAN's static permittivity and its slope in the strain. Their dipoles take the band edge's own slope, in place of the program's estimated offset.", "known_error": "Against measurements, and as a share of their mean size, HSE06 missed the volumes of 12 dopants in Si, Ge, GaAs and diamond by 20% on average, the pressure shifts of 16 levels in Si, Ge, GaAs and InP by 19%, and the traceless dipoles of 6 defects in Si and diamond by 26%, with every clear sign right. Most of those levels' shifts are largely the band's own. No other host was checked, and so no oxide or nitride.", "definitions": "Strain and stress are positive in tension. The conventional cell's a lies along x and its b in the plane of x and y, and tensors are listed as xx, yy, zz, yz, xz and xy. The elastic dipole is minus the formation energy's slope in the strain, with the atoms' chemical potentials fixed. The relaxation volume is that energy's slope in the pressure, where 1 Å³ is 6.24 meV/GPa. It's the crystal's change of volume at a fixed number of sites. An atom's listed neighbours are only its nearest, and may leave out bonds that are over about a tenth longer. A charged defect's values depend on where its electrons go, and have the Fermi level tied to the valence band's top unless they name the conduction band. Where a strain splits either edge, dipoles and slopes take its mean, while the series takes the highest valence state and the lowest conduction one. Under biaxial strain the crystal is a film on the named plane with a free face, and under uniaxial stress a bar along the named direction with free sides, both by linear elasticity. Slopes are for the printed orientation under each equivalent plane or direction. The series takes at each sign the one that lowers the energy most, as if the defect could turn. Each charge is oriented and turned by itself, so the difference of two charges' printed slopes needn't be a level's.", "notes": ["All the methods share a supercell and k-point that needn't have the host's symmetry. Where an unpaired electron has nearly equal orbitals to choose from, that can pick one or turn the dipole."], "host_crystal": {"space_group": "Fm-3m", "a_b_c_Å": {"HSE06": [4.202, 4.202, 4.202], "DD-r²SCAN": [4.166, 4.166, 4.166], "r²SCAN": [4.204, 4.204, 4.204]}, "volume_per_atom_Å3": {"HSE06": 9.27, "DD-r²SCAN": 9.04, "r²SCAN": 9.29}, "bulk_modulus_GPa": {"HSE06": 167, "DD-r²SCAN": 181, "r²SCAN": 167}, "elastic_constants_in_HSE06_GPa": {"C11": 306, "C12": 97, "C44": 155}, "band_gap_eV": {"HSE06": 6.55, "DD-r²SCAN": 8.94, "r²SCAN": 5.69}, "gap_under_pressure_meV_per_GPa": {"HSE06": 64.5, "DD-r²SCAN": 64.7, "r²SCAN": 61.2, "G₀W₀": 73.0}, "dipole_to_add_per_unit_charge_for_the_conduction_band_in_HSE06_eV": [10.8, 10.8, 10.8, 0.0, 0.0, 0.0]}, "states": [{"charge": 1, "net_spin_μB": 1, "structure_in_HSE06": {"point_group_within_0.04_Å": "4/mmm", "in_words": "One Cd has 6 O at 2.15 to 2.23 Å and 12 Mg at 3.02 Å, and lies on a site of Mg, which in the perfect crystal has 6 neighbours at a mean 2.10 Å. The largest moments, in μB, are 0.18 on O, 0.18 on O, 0.18 on O and 0.18 on O.", "nearest_atoms_Å": ["Cd 0.00 0.00 0.00", "O 0.00 0.00 -2.15", "O 0.00 0.00 2.15", "O 0.00 -2.15 0.00", "O 0.00 2.15 0.00", "O 2.23 0.00 0.00", "O -2.23 0.00 0.00", "Mg -2.16 2.12 0.00", "Mg -2.16 0.00 2.12", "Mg 2.16 2.12 0.00", "Mg -2.16 -2.12 0.00", "Mg 2.16 0.00 -2.12", "Mg 2.16 -2.12 0.00", "Mg -2.15 0.00 -2.12", "Mg 2.15 0.00 2.12", "Mg 0.00 2.14 2.14", "Mg 0.00 -2.14 -2.14", "Mg 0.00 2.14 -2.14", "Mg 0.00 -2.14 2.14"]}, "Bader_charges_and_volumes_in_HSE06": "Cd +1.32 e and 11.7 Å³; the perfect host's Mg +1.74 e and 4.5 Å³; the perfect host's O -1.74 e and 14.1 Å³", "elastic_dipole_eV": {"HSE06": [11.4, 7.5, 7.5, 0.0, 0.0, 0.0], "DD-r²SCAN": [12.3, 7.5, 7.5, 0.0, 0.0, 0.0], "r²SCAN": [11.0, 8.1, 8.1, 0.0, 0.0, 0.0]}, "relaxation_volume_Å3": {"HSE06": 8.4, "DD-r²SCAN": 8.1, "r²SCAN": 8.7}, "relaxation_volume_with_the_Fermi_level_at_the_conduction_band_Å3": {"HSE06": 18.7, "DD-r²SCAN": 18.5, "r²SCAN": 18.5}, "slopes_of_the_formation_energy": {"meV_per_%_of_biaxial_strain": {"(0 0 1), (0 1 0)": {"HSE06": -141, "DD-r²SCAN": -153, "r²SCAN": -141}, "(1 0 0)": {"HSE06": -77, "DD-r²SCAN": -77, "r²SCAN": -95}}, "meV_per_%_of_strain_under_uniaxial_stress": {"[1 1 0], [1 -1 0], [1 0 -1], [1 0 1]": {"HSE06": -67, "DD-r²SCAN": -72, "r²SCAN": -67}, "[0 1 1], [0 1 -1]": {"HSE06": -37, "DD-r²SCAN": -36, "r²SCAN": -45}}}}, {"charge": 0, "net_spin_μB": 0, "structure_in_HSE06": {"point_group_within_0.1_Å": "m-3m", "in_words": "One Cd has 6 O at 2.22 Å and 12 Mg at 3.00 Å, and lies on a site of Mg, which in the perfect crystal has 6 neighbours at a mean 2.10 Å.", "nearest_atoms_Å": ["Cd 0.00 0.00 0.00", "O 0.00 0.00 -2.22", "O 0.00 0.00 2.22", "O 0.00 -2.22 0.00", "O 2.22 0.00 0.00", "O -2.22 0.00 0.00", "O 0.00 2.22 0.00", "Mg -2.12 2.12 0.00", "Mg -2.12 0.00 2.12", "Mg 0.00 2.12 2.12", "Mg 2.12 2.12 0.00", "Mg -2.12 -2.12 0.00", "Mg 0.00 -2.12 -2.12", "Mg 2.12 0.00 -2.12", "Mg 2.12 -2.12 0.00", "Mg -2.12 0.00 -2.12", "Mg 0.00 2.12 -2.12", "Mg 0.00 -2.12 2.12", "Mg 2.12 0.00 2.12"]}, "Bader_charges_and_volumes_in_HSE06": "Cd +1.21 e and 12.2 Å³", "elastic_dipole_eV": {"HSE06": [9.3, 9.3, 9.3, 0.0, 0.0, 0.0], "DD-r²SCAN": [9.9, 9.9, 9.9, 0.0, 0.0, 0.0], "r²SCAN": [9.3, 9.3, 9.3, 0.0, 0.0, 0.0]}, "relaxation_volume_Å3": {"HSE06": 8.9, "DD-r²SCAN": 8.8, "r²SCAN": 9.0}, "slopes_of_the_formation_energy": {"meV_per_%_of_biaxial_strain": {"(0 0 1), (0 1 0), (1 0 0)": {"HSE06": -126, "DD-r²SCAN": -139, "r²SCAN": -130}}, "meV_per_%_of_strain_under_uniaxial_stress": {"[1 1 0], [1 -1 0], [1 0 -1], [0 1 1], [1 0 1], [0 1 -1]": {"HSE06": -60, "DD-r²SCAN": -65, "r²SCAN": -62}}}}], "levels": [{"transition": "(+1/0)", "notes": ["In r²SCAN it lies outside the gap."], "above_the_valence_band_eV": {"HSE06": 0.3, "DD-r²SCAN": 1.07, "r²SCAN": -0.06}, "growth_of_its_distance_from_the_valence_band_meV_per_GPa": {"HSE06": 3, "DD-r²SCAN": 4, "r²SCAN": 2}, "growth_of_its_distance_from_the_conduction_band_meV_per_GPa": {"HSE06": 62, "DD-r²SCAN": 60, "r²SCAN": 60}}], "agreement_of_the_methods": "Each of the defect's volumes and slopes has 3 methods. Of the 11 that aren't close to zero, they agree on every sign, and their range is a median 8% of the largest size. They agree on the order of the charges' volumes.", "series_in_HSE06": {"hydrostatic_pressure": {"volume_change_%": [-1.5, 0.0, 1.5], "pressure_GPa": [2.59, 0.0, -2.42], "band_gap_eV": [6.718, 6.554, 6.395], "charge_+1": {"change_in_formation_energy_meV": [134, 0, -129], "the_same_at_the_conduction_band_meV": [298, 0, -288], "mean_distance_from_Cd_to_its_6_nearest_O_Å": [2.166, 2.175, 2.184]}, "charge_0": {"change_in_formation_energy_meV": [142, 0, -136], "mean_distance_from_Cd_to_its_6_nearest_O_Å": [2.213, 2.222, 2.232]}, "(+1/0)_above_the_valence_band_eV": [0.305, 0.298, 0.291]}, "biaxial_strain_on_(0 0 1)_unless_another_is_named": {"strain_%": [-2.0, -1.0, 0.0, 1.0, 2.0], "stress_GPa": [-7.76, -3.63, 0.0, 3.2, 6.02], "volume_change_per_unit_strain": 1.36, "band_gap_eV": [6.792, 6.671, 6.554, 6.392, 6.232], "rise_of_the_valence_top_beyond_its_mean_slope_meV": [51, 29, 0, 15, 28], "charge_+1": {"plane": ["(1 0 0)", "(1 0 0)", null, "(0 0 1)", "(0 0 1)"], "change_in_formation_energy_meV": [225, 110, 0, -124, -238], "the_same_at_the_conduction_band_meV": [462, 227, 0, -286, -561], "mean_distance_from_Cd_to_its_6_nearest_O_Å": [2.158, 2.167, 2.175, 2.184, 2.193]}, "charge_0": {"change_in_formation_energy_meV": [279, 132, 0, -120, -228], "mean_distance_from_Cd_to_its_6_nearest_O_Å": [2.205, 2.214, 2.222, 2.231, 2.24]}, "(+1/0)_above_the_valence_band_eV": [0.352, 0.32, 0.298, 0.302, 0.308]}, "uniaxial_stress_along_[1 1 0]_unless_another_is_named": {"strain_%": [-1.0, 0.0, 1.0], "stress_GPa": [-3.36, 0.0, 3.15], "volume_change_per_unit_strain": 0.65, "band_gap_eV": [6.59, 6.554, 6.438], "rise_of_the_valence_top_beyond_its_mean_slope_meV": [33, 0, 45], "charge_+1": {"direction": ["[0 1 1]", null, "[1 1 0]"], "change_in_formation_energy_meV": [70, 0, -22], "the_same_at_the_conduction_band_meV": [105, 0, -138], "mean_distance_from_Cd_to_its_6_nearest_O_Å": [2.171, 2.175, 2.179]}, "charge_0": {"change_in_formation_energy_meV": [61, 0, -59], "mean_distance_from_Cd_to_its_6_nearest_O_Å": [2.218, 2.222, 2.227]}, "(+1/0)_above_the_valence_band_eV": [0.289, 0.298, 0.26]}}, "run_times": ["HSE06 relaxation and search for lower states of the perfect supercell, in the DFT code (160 atoms): 27 s on one H100.", "HSE06 relaxation and search for lower states, in the DFT code, 2 runs (160 atoms): 26 to 47 s each on one H100.", "HSE06 relaxations and searches for lower states under strain of the perfect supercell, in the DFT code, 2 runs (160 atoms): 40 to 42 s each on one H100.", "HSE06 relaxations and searches for lower states under strain of the perfect supercell, in the DFT code, 3 runs (160 atoms): 38 to 85 s each on one H200.", "HSE06 relaxations and searches for lower states under strain, in the DFT code, 2 runs (160 atoms): 151 to 174 s each on one H100.", "DD-r²SCAN relaxation and search for lower states of the perfect supercell, in the DFT code (160 atoms): 33 s on one H200.", "DD-r²SCAN relaxation and search for lower states, in the DFT code, 2 runs (160 atoms): 37 to 61 s each on one H100.", "r²SCAN relaxation and search for lower states of the perfect supercell, in the DFT code (160 atoms): 104 s on 8 vCPUs (AMD EPYC).", "r²SCAN relaxation and search for lower states, in the DFT code, 2 runs (160 atoms): 786 to 1,350 s each on 8 vCPUs (Intel Xeon)."]}